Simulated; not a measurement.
{"series": "Local modes of N_O–Sc_Hf(+1) across hosts", "what_changes": "the host", "about": "These values are gathered from the members' own records, and the series may have further members that aren't given here. A pair of members is compared in the methods that have both. The methods disagree on it if two put it in opposite orders, each by more than any stated margin, and it's otherwise too close to tell if one is within that margin. Signs are counted likewise. A percentage is null where the mean size is within the margin. Agreement between methods doesn't show that they're right.", "quantities": [{"quantity": "the harmonic wavenumber of the highest local vibrational mode of the defect's light atoms and their neighbours, in cm⁻¹", "methods_and_checks": ["Plane-wave PAW DFT in VASP, by finite displacements, in cells of 64 to 224 sites. Each method relaxes the defect itself, on one fixed lattice. A mode counts as local only outside the host's phonon bands, so a defect with none may still vibrate faster than one whose mode lies in a gap between them. Another method's value is for the mode that is highest in r²SCAN, though it may not be that method's own highest. It's r²SCAN's value times their ratio, which may be from a smaller cell or fewer k-points. A small v is a vacancy. For modes of heavier atoms, r²SCAN passed a check against 45 measured lines in semiconductors, with none in an oxide. It found no mode for one. Its harmonic values of the rest were 2.0% off on average and 9% at worst, and its changes between defects in one host were 8% off, with the right sign in 269 of the 270 that were over 3%. HSE06 was about 2% off, and PBEsol and RPBE 3 to 4% too low."], "members": [{"member": "Hf₀.₅Zr₀.₅O₂ in hafnia's polar orthorhombic form, with Hf and Zr in alternate (001) planes", "note": "In r²SCAN it lies 22% above the host's phonon bands. The light atom with the largest share is N (53%), which is nearest to O at 1.40 Å and Sc at 2.09 Å.", "r²SCAN": 958.0, "HSE06": 1039.0, "PBEsol": 985.0, "RPBE": 943.0}, {"member": "monoclinic HfO₂", "note": "In r²SCAN it lies 18% above the host's phonon bands. The light atom with the largest share is N (56%), which is nearest to O at 1.40 Å and Sc at 2.13 Å.", "r²SCAN": 964.0, "HSE06": 1040.0, "PBEsol": 987.0, "RPBE": 953.0}, {"member": "polar orthorhombic HfO₂", "note": "In r²SCAN it lies 20% above the host's phonon bands. The light atom with the largest share is N (54%), which is nearest to O at 1.41 Å and Sc at 2.08 Å.", "r²SCAN": 945.0, "HSE06": 1027.0, "PBEsol": 970.0, "RPBE": 928.0}], "agreement": {"margin": 10.0, "all methods": {"on_each_member's_sign": {"agree": 3, "disagree": 0}, "on_each_pair's_order": {"agree": 2, "disagree": 0, "too_close_to_tell": 1}}, "HSE06 against r²SCAN": {"on_each_member's_sign": {"agree": 3, "disagree": 0}, "on_each_pair's_order": {"agree": 2, "disagree": 0, "too_close_to_tell": 1}, "mean_difference": 79.7, "mean_absolute_difference_as_percent_of_the_mean_size": 8.3, "mean_absolute_difference_in_changes_between_members_as_percent_of_their_mean_size": 31.6}, "PBEsol against r²SCAN": {"on_each_member's_sign": {"agree": 3, "disagree": 0}, "on_each_pair's_order": {"agree": 2, "disagree": 0, "too_close_to_tell": 1}, "mean_difference": 25.0, "mean_absolute_difference_as_percent_of_the_mean_size": 2.6, "mean_absolute_difference_in_changes_between_members_as_percent_of_their_mean_size": 21.1}, "RPBE against r²SCAN": {"on_each_member's_sign": {"agree": 3, "disagree": 0}, "on_each_pair's_order": {"agree": 2, "disagree": 0, "too_close_to_tell": 1}, "mean_difference": -14.3, "mean_absolute_difference_as_percent_of_the_mean_size": 1.5, "mean_absolute_difference_in_changes_between_members_as_percent_of_their_mean_size": 31.6}}}]}